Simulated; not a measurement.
{"series": "added HX (2.6 per nm², or 1/2 for each (1×1) cell of the unreconstructed face), on bare anatase TiO₂(101)", "what_changes": "the halogen X", "about": "These values are gathered from the members' own records, and the series may have further members that aren't given here. A pair of members is compared in the methods that have both. The methods disagree on it if two put it in opposite orders, each by more than any stated margin, and it's otherwise too close to tell if one is within that margin. Signs are counted likewise. A percentage is null where the mean size is within the margin. Agreement between methods doesn't show that they're right.", "quantities": [{"quantity": "the mean energy of HX(g) → HX(surface, split or whole), in eV", "methods_and_checks": ["r²SCAN+rVV10, on the lowest structures that a search on learned potentials and DFT's relaxations found. A mean or a change counts from the starting surface. RPBE, rev-vdW-DF2 and HSE06 are single points on the r²SCAN+rVV10 structures and lattice, and of those only rev-vdW-DF2 has dispersion. The cell keeps the untreated lattice, so a modified layer can be strained. Energies have no zero-point, thermal or spin–orbit terms, and none is a barrier. These values haven't been checked against measurements."], "members": [{"member": "F", "note": "The added atoms lie on the surface, and break none of its back bonds. Still whole: 0 of the 3 HF.", "r²SCAN+rVV10": -1.36, "RPBE": -0.74, "rev-vdW-DF2": -1.14, "HSE06": -1.14}, {"member": "Cl", "note": "The added atoms lie on the surface, and break none of its back bonds. Still whole: 0 of the 3 HCl.", "r²SCAN+rVV10": -1.21, "RPBE": -0.46, "rev-vdW-DF2": -1.01, "HSE06": -0.93}, {"member": "Br", "note": "The added atoms lie on the surface, and break none of its back bonds. Still whole: 0 of the 3 HBr.", "r²SCAN+rVV10": -1.28, "RPBE": -0.48, "rev-vdW-DF2": -1.06, "HSE06": -0.97}], "agreement": {"margin": 0.03, "all methods": {"on_each_member's_sign": {"agree": 3, "disagree": 0}, "on_each_pair's_order": {"agree": 2, "disagree": 0, "too_close_to_tell": 1}}, "RPBE against r²SCAN+rVV10": {"on_each_member's_sign": {"agree": 3, "disagree": 0}, "on_each_pair's_order": {"agree": 2, "disagree": 0, "too_close_to_tell": 1}, "mean_difference": 0.723, "mean_absolute_difference_as_percent_of_the_mean_size": 56.4, "mean_absolute_difference_in_changes_between_members_as_percent_of_their_mean_size": 120.0}, "rev-vdW-DF2 against r²SCAN+rVV10": {"on_each_member's_sign": {"agree": 3, "disagree": 0}, "on_each_pair's_order": {"agree": 3, "disagree": 0}, "mean_difference": 0.213, "mean_absolute_difference_as_percent_of_the_mean_size": 16.6, "mean_absolute_difference_in_changes_between_members_as_percent_of_their_mean_size": 13.3}, "HSE06 against r²SCAN+rVV10": {"on_each_member's_sign": {"agree": 3, "disagree": 0}, "on_each_pair's_order": {"agree": 3, "disagree": 0}, "mean_difference": 0.27, "mean_absolute_difference_as_percent_of_the_mean_size": 21.0, "mean_absolute_difference_in_changes_between_members_as_percent_of_their_mean_size": 60.0}}}, {"quantity": "the rise of the vacuum level over the slab's inside, in eV", "methods_and_checks": ["r²SCAN+rVV10, on the lowest structures that a search on learned potentials and DFT's relaxations found. A mean or a change counts from the starting surface. RPBE, rev-vdW-DF2 and HSE06 are single points on the r²SCAN+rVV10 structures and lattice, and of those only rev-vdW-DF2 has dispersion. The cell keeps the untreated lattice, so a modified layer can be strained. Energies have no zero-point, thermal or spin–orbit terms, and none is a barrier. These values haven't been checked against measurements."], "members": [{"member": "F", "r²SCAN+rVV10": 0.07, "RPBE": 0.08, "rev-vdW-DF2": 0.04, "HSE06": 0.13}, {"member": "Cl", "r²SCAN+rVV10": 0.59, "RPBE": 0.61, "rev-vdW-DF2": 0.51, "HSE06": 0.63}, {"member": "Br", "r²SCAN+rVV10": 0.65, "RPBE": 0.64, "rev-vdW-DF2": 0.53, "HSE06": 0.7}], "agreement": {"margin": 0.03, "all methods": {"on_each_member's_sign": {"agree": 3, "disagree": 0}, "on_each_pair's_order": {"agree": 2, "disagree": 0, "too_close_to_tell": 1}}, "RPBE against r²SCAN+rVV10": {"on_each_member's_sign": {"agree": 3, "disagree": 0}, "on_each_pair's_order": {"agree": 2, "disagree": 0, "too_close_to_tell": 1}, "mean_difference": 0.00667, "mean_absolute_difference_as_percent_of_the_mean_size": 3.1, "mean_absolute_difference_in_changes_between_members_as_percent_of_their_mean_size": 5.2}, "rev-vdW-DF2 against r²SCAN+rVV10": {"on_each_member's_sign": {"agree": 3, "disagree": 0}, "on_each_pair's_order": {"agree": 2, "disagree": 0, "too_close_to_tell": 1}, "mean_difference": -0.0767, "mean_absolute_difference_as_percent_of_the_mean_size": 17.6, "mean_absolute_difference_in_changes_between_members_as_percent_of_their_mean_size": 15.5}, "HSE06 against r²SCAN+rVV10": {"on_each_member's_sign": {"agree": 3, "disagree": 0}, "on_each_pair's_order": {"agree": 3, "disagree": 0}, "mean_difference": 0.05, "mean_absolute_difference_as_percent_of_the_mean_size": 11.5, "mean_absolute_difference_in_changes_between_members_as_percent_of_their_mean_size": 3.4}}}, {"quantity": "the energy to take off H₂O(g), in eV", "methods_and_checks": ["r²SCAN+rVV10. Each value is one local removal from the lowest structure that a search found, with ligands from within 5 Å. What stays behind was only relaxed, so a value is an upper bound, and can jump by several eV between members with the atom that was within reach and how well its hole heals. All the methods share those structures, so their agreement doesn't make such a jump a trend in etching. None has been checked against a measurement. RPBE, rev-vdW-DF2 and HSE06 are single points on the r²SCAN+rVV10 structures and lattice, and of those only rev-vdW-DF2 has dispersion. The cell keeps the untreated lattice, so a modified layer can be strained. Energies have no zero-point, thermal or spin–orbit terms, and none is a barrier."], "members": [{"member": "F", "note": "Bonds cut: 2 Ti–O and 1 O–H. It had 1 of its 2 ligands, and took 1 from other atoms.", "r²SCAN+rVV10": 1.34, "RPBE": 0.49, "rev-vdW-DF2": 1.11, "HSE06": 1.14}, {"member": "Cl", "note": "Bonds cut: 2 Ti–O and 1 O–H. It had 1 of its 2 ligands, and took 1 from other atoms.", "r²SCAN+rVV10": 1.4, "RPBE": 0.56, "rev-vdW-DF2": 1.16, "HSE06": 1.16}, {"member": "Br", "note": "Bonds cut: 2 Ti–O and 1 O–H. It had 1 of its 2 ligands, and took 1 from other atoms.", "r²SCAN+rVV10": 1.45, "RPBE": 0.6, "rev-vdW-DF2": 1.21, "HSE06": 1.2}], "agreement": {"margin": 0.03, "all methods": {"on_each_member's_sign": {"agree": 3, "disagree": 0}, "on_each_pair's_order": {"agree": 2, "disagree": 0, "too_close_to_tell": 1}}, "RPBE against r²SCAN+rVV10": {"on_each_member's_sign": {"agree": 3, "disagree": 0}, "on_each_pair's_order": {"agree": 3, "disagree": 0}, "mean_difference": -0.847, "mean_absolute_difference_as_percent_of_the_mean_size": 60.6, "mean_absolute_difference_in_changes_between_members_as_percent_of_their_mean_size": 9.1}, "rev-vdW-DF2 against r²SCAN+rVV10": {"on_each_member's_sign": {"agree": 3, "disagree": 0}, "on_each_pair's_order": {"agree": 3, "disagree": 0}, "mean_difference": -0.237, "mean_absolute_difference_as_percent_of_the_mean_size": 16.9, "mean_absolute_difference_in_changes_between_members_as_percent_of_their_mean_size": 9.1}, "HSE06 against r²SCAN+rVV10": {"on_each_member's_sign": {"agree": 3, "disagree": 0}, "on_each_pair's_order": {"agree": 2, "disagree": 0, "too_close_to_tell": 1}, "mean_difference": -0.23, "mean_absolute_difference_as_percent_of_the_mean_size": 16.5, "mean_absolute_difference_in_changes_between_members_as_percent_of_their_mean_size": 45.5}}}]}